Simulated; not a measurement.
{"material": "P6₃/mmc GaSe(0001) on I4₁/amd HfSiO₄(101)", "family": "junctions of semiconductors and insulators", "design": {"substrate": "HfSiO4", "film": "GaSe P6_3/mmc", "fit": 1}, "method": "One abrupt interface between two stoichiometric slabs in vacuum, at 0 K, with the film strained to the substrate. Indices are on the axes of each space group's standard setting. Each crystal was relaxed beforehand in r²SCAN+rVV10 in VASP. The learned potential PET-MAD ranked its faces and endings, and with D3 chose the arrangement, and but for magnetic metals and some other magnets set the film's thinning and inner displacements and each slab's far face, which DFT holds as they are. r²SCAN+rVV10 in our DFT code (PAW, 480 eV, dipole correction) relaxed up to 6 Å on each side of the interface, and the same atoms of each slab alone, for up to three pairs of endings. The values are those of the pair with the highest work of separation less the cost of its two cuts, which is the potential's less what the bare slabs gain in DFT. Band edges are those of the unstrained bulk crystals in HSE06, plus any spin–orbit shift from r²SCAN in VASP, lined up by the atoms' potentials in each slab's middle, and followed to the interface along any field there.", "check_against_measurements": {"summary": "The valence offsets were compared with published measurements on 103 pairs, whatever face was measured, and the conduction offsets on 40, many of them derived from measured gaps. They were 0.91 and 0.93 eV off (root mean square). Half of the valence offsets were within 0.38 eV, but 19 missed by over 1 eV, and the worst by 3.9 eV. Sorted afterwards, those with a face that is said to be made neutral by a partly filled plane, or with a warning of a field, did no better than predicting no change, and those with a gap of over 6 eV were about 1.2 eV off. The work and the dipole are unchecked. About a fifth of the library was added after this comparison: most of its magnets, ordered alloys and semimetals, every crystal of over 24 atoms, and those with Pr, Nd or a noble gas.", "properties": {"valence offset": {"bar": "missed, with a mean error in a change of 0.92 eV, against a bar of 0.35 and 1.76 for predicting no change", "least_change_taken_as_resolved": "0.95 eV"}, "conduction offset": {"bar": "missed, with a mean error in a change of 0.70 eV, against a bar of 0.35 and 1.42 for predicting no change", "least_change_taken_as_resolved": "0.95 eV"}}}, "warnings": ["Nothing tests how far the two crystals would react in time, or whether this interface could be grown. Other faces, endings or oxygen contents can give very different values."], "substrate": {"formula": "HfSiO4", "space_group": "I4_1/amd", "lattice_lengths_A": [6.557, 6.557, 5.963], "face": "(101)", "cells_in_the_ending": 1, "outer_planes_before_relaxing": "Hf, O₃ at 0.4 Å, SiO at 1.1 Å, SiO at 2.2 Å", "on_the_relaxed_bare_face": "each element's outermost atom lies at a depth of 0.0 Å for O, 0.2 Å for Hf and 0.8 Å for Si", "hse06_gap_eV": 7.29, "r2scan_rvv10_gap_without_spin_orbit_coupling_eV": 6.06, "spin_orbit_coupling_included": true, "bare_ionisation_energy_eV": 7.26, "bare_electron_affinity_eV": -0.03}, "film": {"formula": "GaSe", "space_group": "P6_3/mmc", "lattice_lengths_A": [3.757, 3.757, 16.024], "face": "(0001)", "cells_in_the_ending": 1, "outer_planes_before_relaxing": "Se, Ga at 1.2 Å", "on_the_relaxed_bare_face": "each element's outermost atom lies at a depth of 0.0 Å for Se and 1.1 Å for Ga", "note": "The lattice lengths are the unstrained crystal's, and the bare levels the strained film's.", "hse06_gap_eV": 1.79, "r2scan_rvv10_gap_without_spin_orbit_coupling_eV": 1.41, "spin_orbit_coupling_included": true, "bare_ionisation_energy_eV": 5.46, "bare_electron_affinity_eV": 3.67}, "fit": "7 cells of GaSe(0001) on 3 of HfSiO₄(101), with [1-100] along [010], in 87.2 Å² and 264 atoms; the film is strained by +1.1% and +0.8% in the plane and −0.3% along its normal", "values": {"valence_offset_eV": 1.36, "conduction_offset_eV": -4.14, "work_of_separation_J_per_m2": 0.48, "shortest_distance_across_A": 2.93, "interface_dipole_eV": -0.44, "alignment": "straddling (type I), with the lower conduction edge in GaSe and the higher valence edge in GaSe"}, "standard_errors": {}, "definitions": {"valence_offset_eV": "The film's valence edge less the substrate's.", "conduction_offset_eV": "The film's conduction edge less the substrate's.", "work_of_separation_J_per_m2": "The energy to part the interface into two relaxed slabs, with the film still strained.", "shortest_distance_across_A": "The shortest distance between an atom of the substrate and one of the film.", "interface_dipole_eV": "How far joining raises the film's levels against the substrate's, from where a common vacuum level puts them."}, "search": ["the learned potential PET-MAD, with D3's dispersion, relaxed 32 placings, and has a work of separation of 0.51 J/m² for this one", "HfSiO₄ ends, before relaxing and in one cell of its face, in Hf, O₃ at 0.4 Å, SiO at 1.1 Å, SiO at 2.2 Å", "GaSe ends, before relaxing and in one cell of its face, in Se, Ga at 1.2 Å"], "other_endings": [], "bonding": "shortest distance across 2.93 Å (Se–Hf, the film's atom first); contacts within 1.17 times their covalent radii and 0.7 Å of both atoms' shortest: Se–Hf 3.4 per nm² at 2.93–3.13 Å", "structure": {"cell_A": [[-3.9, 5.271, 0.0], [-8.737, -10.542, 0.0], [0.0, 0.0, 57.6]], "symbols": "Hf O O O O Si Si O O O O Hf Hf O O O O Si Si O O O O Hf Hf O O O O Si Si O O O O Hf Hf O O O O Si Si O O O O Hf Hf O O O O Si Si O O O O Hf Hf O O O O Si Si O O O O Hf Hf O O O O Si Si O O O O Hf Hf O O O O Si Si O O O O Hf Hf O O O O Si Si O O O O Hf Hf O O O O Si Si O O O O Hf Hf O O O O Si Si O O O O Hf Hf O O O O Si Si O O O O Hf Hf O O O O Si Si O O O O Hf Hf O O O O Si Si O O O O Hf Hf O O O O Si Si O O O O Hf Se Ga Ga Se Se Ga Ga Se Se Ga Ga Se Se Ga Ga Se Se Ga Ga Se Se Ga Ga Se Se Ga Ga Se Se Ga Ga Se Se Ga Ga Se Se Ga Ga Se Se Ga Ga Se Se Ga Ga Se Se Ga Ga Se Se Ga Ga Se Se Ga Ga Se Se Ga Ga Se Se Ga Ga Se Se Ga Ga Se Se Ga Ga Se Se Ga Ga Se Se Ga Ga Se", "substrate_atoms": 180, "positions_from_the_learned_potential_A": [[-2.62, -1.94, 6.96], [-3.99, -0.5, 6.78], [-5.54, 1.6, 6.79], [-4.25, -3.15, 7.24], [-1.06, -0.79, 7.6], [-6.85, -5.07, 7.53], [-4.17, -3.08, 8.82], [-2.84, -2.1, 8.97], [-6.72, -4.97, 9.2], [-5.44, -2.5, 9.63], [-3.99, -4.47, 9.63], [-1.31, -0.97, 9.92], [-5.74, -4.24, 10.99], [-5.55, 2.54, 11.34], [-3.1, -0.78, 11.34], [-0.35, -0.26, 11.61], [-4.27, -3.16, 12.1], [-2.96, -2.19, 12.12], [-0.21, -0.15, 13.22], [-6.03, -4.46, 13.24], [-2.82, -2.09, 13.73], [-7.02, 0.39, 14.02], [-5.58, -1.56, 14.02], [-4.58, -3.38, 14.32], [-1.82, -1.35, 15.42], [-4.88, -5.12, 15.73], [-6.33, -3.17, 15.73], [-3.57, -2.64, 16.02], [-0.37, -0.27, 16.51], [-6.19, -4.58, 16.53], [-3.43, -2.54, 17.63], [-2.13, -1.57, 17.65], [-6.05, -4.47, 18.14], [-4.74, -1.99, 18.43], [-3.29, -3.94, 18.43], [-0.68, -0.5, 18.73], [-5.04, -3.73, 19.84], [-4.88, 3.03, 20.14], [-2.43, -0.29, 20.14], [-6.8, -5.03, 20.43], [-3.59, -2.66, 20.92], [-2.29, -1.69, 20.94], [-6.66, -4.92, 22.04], [-5.35, -3.96, 22.06], [-2.16, -1.6, 22.55], [-6.36, 0.89, 22.82], [-4.91, -1.07, 22.82], [-3.89, -2.88, 23.17], [-1.18, -0.87, 24.23], [-4.19, -4.61, 24.54], [-5.64, -2.66, 24.54], [-2.91, -2.15, 24.93], [-6.79, -5.03, 25.21], [-5.46, -4.05, 25.35], [-2.78, -2.05, 26.58], [-1.44, -1.06, 26.51], [-5.38, -3.99, 26.94], [-4.02, -1.37, 27.34], [-6.37, 1.84, 27.34], [-7.0, -5.19, 27.27], [-9.75, -7.21, 6.96], [-11.12, -5.77, 6.78], [-8.77, -8.94, 6.79], [-2.64, 2.13, 7.24], [-8.19, -6.06, 7.6], [-5.23, 0.2, 7.53], [-2.56, 2.19, 8.82], [-9.96, -7.37, 8.97], [-5.11, 0.3, 9.2], [-3.82, 2.77, 9.63], [-2.38, 0.81, 9.63], [-8.43, -6.24, 9.92], [-4.12, 1.03, 10.99], [-8.78, -8.01, 11.34], [-10.22, -6.05, 11.34], [-7.47, -5.53, 11.61], [-2.65, 2.11, 12.1], [-10.09, -7.46, 12.12], [-7.33, -5.42, 13.22], [-4.41, 0.81, 13.24], [-9.95, -7.36, 13.73], [-1.51, 0.39, 14.02], [-3.97, 3.71, 14.02], [-2.96, 1.89, 14.32], [-8.94, -6.62, 15.42], [-3.27, 0.15, 15.73], [-4.71, 2.1, 15.73], [-1.96, 2.63, 16.02], [-7.49, -5.54, 16.51], [-4.58, 0.69, 16.53], [-10.56, -7.81, 17.63], [-9.25, -6.84, 17.65], [-4.44, 0.8, 18.14], [-3.12, 3.28, 18.43], [-1.68, 1.33, 18.43], [-7.8, -5.77, 18.73], [-3.43, 1.54, 19.84], [-8.11, -7.51, 20.14], [-9.55, -5.56, 20.14], [-5.18, 0.24, 20.43], [-1.98, 2.61, 20.92], [-9.41, -6.96, 20.94], [-5.04, 0.35, 22.04], [-3.74, 1.31, 22.06], [-9.28, -6.87, 22.56], [-0.84, 0.89, 22.81], [-3.3, 4.2, 22.81], [-2.27, 2.4, 23.16], [-8.3, -6.14, 24.25], [-2.57, 0.66, 24.52], [-4.02, 2.62, 24.52], [-10.02, -7.41, 24.94], [-5.18, 0.25, 25.2], [-3.85, 1.23, 25.33], [-9.9, -7.33, 26.6], [-8.57, -6.33, 26.57], [-3.76, 1.29, 26.91], [-11.17, -6.65, 27.33], [-9.62, -8.73, 27.33], [-5.38, 0.1, 27.25], [-8.14, -1.94, 6.96], [-5.61, -5.77, 6.78], [-7.16, -3.67, 6.79], [-9.76, -3.15, 7.24], [-6.58, -0.79, 7.6], [-12.36, -5.07, 7.53], [-9.68, -3.08, 8.82], [-8.35, -2.1, 8.97], [-12.23, -4.97, 9.2], [-7.05, -7.77, 9.63], [-9.5, -4.47, 9.63], [-6.82, -0.97, 9.92], [-11.25, -4.24, 10.99], [-7.16, -2.73, 11.34], [-8.61, -0.78, 11.34], [-5.86, -0.26, 11.61], [-9.78, -3.16, 12.1], [-8.47, -2.19, 12.12], [-5.72, -0.15, 13.22], [-11.54, -4.46, 13.24], [-8.34, -2.09, 13.73], [-8.64, -4.88, 14.02], [-7.19, -6.83, 14.02], [-10.09, -3.38, 14.32], [-7.33, -1.35, 15.42], [-10.4, -5.12, 15.73], [-7.94, -8.44, 15.73], [-9.08, -2.64, 16.02], [-5.88, -0.27, 16.51], [-11.7, -4.58, 16.53], [-8.94, -2.54, 17.63], [-7.64, -1.57, 17.65], [-11.56, -4.47, 18.14], [-6.35, -7.27, 18.43], [-8.8, -3.94, 18.43], [-6.19, -0.5, 18.73], [-10.56, -3.73, 19.84], [-6.5, -2.24, 20.14], [-7.94, -0.29, 20.14], [-12.31, -5.03, 20.43], [-9.1, -2.66, 20.92], [-7.8, -1.69, 20.94], [-12.17, -4.92, 22.04], [-10.86, -3.96, 22.06], [-7.67, -1.6, 22.56], [-7.97, -4.38, 22.82], [-6.53, -6.34, 22.82], [-9.4, -2.88, 23.17], [-6.69, -0.87, 24.24], [-9.7, -4.61, 24.54], [-7.25, -7.93, 24.54], [-8.41, -2.14, 24.94], [-12.31, -5.03, 25.19], [-10.98, -4.05, 25.35], [-8.28, -2.05, 26.61], [-6.94, -1.05, 26.54], [-10.91, -4.0, 26.93], [-5.63, -6.64, 27.36], [-7.99, -3.44, 27.35], [-12.54, -5.2, 27.24], [-10.41, -3.62, 50.82], [-11.29, -5.62, 49.67], [-11.28, -5.62, 47.23], [-10.41, -3.61, 46.08], [-11.28, -5.62, 42.82], [-10.41, -3.62, 41.67], [-10.4, -3.62, 39.24], [-11.28, -5.62, 38.09], [-10.41, -3.62, 34.83], [-11.28, -5.62, 33.7], [-11.21, -5.6, 31.27], [-10.4, -3.61, 30.04], [-0.82, -0.6, 50.82], [-5.6, 2.66, 49.67], [-5.6, 2.66, 47.23], [-0.82, -0.6, 46.08], [-5.6, 2.66, 42.82], [-0.82, -0.6, 41.67], [-0.82, -0.6, 39.24], [-5.6, 2.66, 38.09], [-0.82, -0.61, 34.83], [-5.6, 2.67, 33.67], [-5.67, 2.63, 31.21], [-0.78, -0.6, 30.12], [-9.98, -7.38, 50.82], [-2.13, 1.15, 49.67], [-2.12, 1.16, 47.23], [-9.98, -7.38, 46.08], [-2.12, 1.16, 42.82], [-9.98, -7.38, 41.67], [-9.98, -7.38, 39.24], [-2.12, 1.15, 38.09], [-9.98, -7.38, 34.83], [-2.13, 1.15, 33.67], [-2.11, 1.18, 31.21], [-9.97, -7.36, 30.12], [-3.88, -2.86, 50.82], [-4.76, -4.87, 49.67], [-4.75, -4.87, 47.23], [-3.88, -2.86, 46.08], [-4.75, -4.87, 42.82], [-3.88, -2.86, 41.67], [-3.87, -2.86, 39.24], [-4.75, -4.87, 38.09], [-3.88, -2.87, 34.83], [-4.75, -4.88, 33.69], [-4.68, -4.87, 31.25], [-3.91, -2.88, 30.07], [-4.3, 0.9, 50.82], [-5.18, -1.11, 49.67], [-5.18, -1.1, 47.23], [-4.3, 0.9, 46.08], [-5.18, -1.1, 42.82], [-4.3, 0.9, 41.67], [-4.3, 0.9, 39.24], [-5.18, -1.1, 38.09], [-4.3, 0.9, 34.83], [-5.18, -1.11, 33.71], [-5.19, -1.17, 31.29], [-4.33, 0.86, 30.13], [-6.93, -5.12, 50.82], [-7.81, -7.13, 49.67], [-7.81, -7.13, 47.23], [-6.93, -5.12, 46.08], [-7.81, -7.13, 42.82], [-6.93, -5.12, 41.67], [-6.93, -5.12, 39.24], [-7.81, -7.13, 38.09], [-6.93, -5.13, 34.83], [-7.8, -7.14, 33.7], [-7.82, -7.22, 31.27], [-6.94, -5.14, 30.22], [-7.35, -1.36, 50.82], [-8.23, -3.36, 49.67], [-8.23, -3.36, 47.23], [-7.35, -1.35, 46.08], [-8.23, -3.36, 42.82], [-7.35, -1.36, 41.67], [-7.35, -1.36, 39.24], [-8.23, -3.36, 38.09], [-7.35, -1.36, 34.83], [-8.23, -3.36, 33.68], [-8.28, -3.32, 31.23], [-7.33, -1.35, 30.08]], "relaxed_positions_A": [[-2.62, -1.94, 6.96], [-3.99, -0.5, 6.78], [-5.54, 1.6, 6.79], [-4.25, -3.15, 7.24], [-1.06, -0.79, 7.6], [-6.85, -5.07, 7.53], [-4.17, -3.08, 8.82], [-2.84, -2.1, 8.97], [-6.72, -4.97, 9.2], [-5.44, -2.5, 9.63], [-3.99, -4.47, 9.63], [-1.31, -0.97, 9.92], [-5.74, -4.24, 10.99], [-5.55, 2.54, 11.34], [-3.1, -0.78, 11.34], [-0.35, -0.26, 11.61], [-4.27, -3.16, 12.1], [-2.96, -2.19, 12.12], [-0.21, -0.15, 13.22], [-6.03, -4.46, 13.24], [-2.82, -2.09, 13.73], [-7.02, 0.39, 14.02], [-5.58, -1.56, 14.02], [-4.58, -3.38, 14.32], [-1.82, -1.35, 15.42], [-4.88, -5.12, 15.73], [-6.33, -3.17, 15.73], [-3.57, -2.64, 16.02], [-0.37, -0.27, 16.51], [-6.19, -4.58, 16.53], [-3.43, -2.54, 17.63], [-2.13, -1.57, 17.65], [-6.05, -4.47, 18.14], [-4.74, -1.99, 18.43], [-3.29, -3.94, 18.43], [-0.68, -0.5, 18.73], [-5.04, -3.73, 19.84], [-4.88, 3.03, 20.14], [-2.43, -0.29, 20.14], [-6.8, -5.03, 20.43], [-3.59, -2.66, 20.92], [-2.29, -1.69, 20.94], [-6.66, -4.92, 22.04], [-5.35, -3.96, 22.06], [-2.16, -1.6, 22.56], [-6.36, 0.89, 22.82], [-4.91, -1.07, 22.82], [-3.9, -2.88, 23.16], [-1.18, -0.87, 24.23], [-4.19, -4.62, 24.54], [-5.64, -2.66, 24.54], [-2.91, -2.16, 24.94], [-6.8, -5.03, 25.21], [-5.47, -4.05, 25.35], [-2.77, -2.05, 26.6], [-1.44, -1.07, 26.52], [-5.38, -3.99, 26.93], [-4.01, -1.36, 27.37], [-6.37, 1.84, 27.37], [-7.01, -5.19, 27.26], [-9.75, -7.21, 6.96], [-11.12, -5.77, 6.78], [-8.77, -8.94, 6.79], [-2.64, 2.13, 7.24], [-8.19, -6.06, 7.6], [-5.23, 0.2, 7.53], [-2.56, 2.19, 8.82], [-9.96, -7.37, 8.97], [-5.11, 0.3, 9.2], [-3.82, 2.77, 9.63], [-2.38, 0.81, 9.63], [-8.43, -6.24, 9.92], [-4.12, 1.03, 10.99], [-8.78, -8.01, 11.34], [-10.22, -6.05, 11.34], [-7.47, -5.53, 11.61], [-2.65, 2.11, 12.1], [-10.09, -7.46, 12.12], [-7.33, -5.42, 13.22], [-4.41, 0.81, 13.24], [-9.95, -7.36, 13.73], [-1.51, 0.39, 14.02], [-3.97, 3.71, 14.02], [-2.96, 1.89, 14.32], [-8.94, -6.62, 15.42], [-3.27, 0.15, 15.73], [-4.71, 2.1, 15.73], [-1.96, 2.63, 16.02], [-7.49, -5.54, 16.51], [-4.58, 0.69, 16.53], [-10.56, -7.81, 17.63], [-9.25, -6.84, 17.65], [-4.44, 0.8, 18.14], [-3.12, 3.28, 18.43], [-1.68, 1.33, 18.43], [-7.8, -5.77, 18.73], [-3.43, 1.54, 19.84], [-8.11, -7.51, 20.14], [-9.55, -5.56, 20.14], [-5.18, 0.24, 20.43], [-1.98, 2.61, 20.92], [-9.41, -6.96, 20.94], [-5.04, 0.35, 22.04], [-3.74, 1.31, 22.06], [-9.28, -6.87, 22.56], [-0.85, 0.89, 22.82], [-3.3, 4.2, 22.82], [-2.28, 2.39, 23.16], [-8.3, -6.14, 24.24], [-2.58, 0.65, 24.52], [-4.03, 2.61, 24.52], [-10.02, -7.42, 24.95], [-5.18, 0.24, 25.21], [-3.85, 1.23, 25.33], [-9.9, -7.33, 26.61], [-8.57, -6.34, 26.59], [-3.76, 1.3, 26.91], [-11.16, -6.64, 27.35], [-9.61, -8.73, 27.36], [-5.38, 0.1, 27.25], [-8.14, -1.94, 6.96], [-5.61, -5.77, 6.78], [-7.16, -3.67, 6.79], [-9.76, -3.15, 7.24], [-6.58, -0.79, 7.6], [-12.36, -5.07, 7.53], [-9.68, -3.08, 8.82], [-8.35, -2.1, 8.97], [-12.23, -4.97, 9.2], [-7.05, -7.77, 9.63], [-9.5, -4.47, 9.63], [-6.82, -0.97, 9.92], [-11.25, -4.24, 10.99], [-7.16, -2.73, 11.34], [-8.61, -0.78, 11.34], [-5.86, -0.26, 11.61], [-9.78, -3.16, 12.1], [-8.47, -2.19, 12.12], [-5.72, -0.15, 13.22], [-11.54, -4.46, 13.24], [-8.34, -2.09, 13.73], [-8.64, -4.88, 14.02], [-7.19, -6.83, 14.02], [-10.09, -3.38, 14.32], [-7.33, -1.35, 15.42], [-10.4, -5.12, 15.73], [-7.94, -8.44, 15.73], [-9.08, -2.64, 16.02], [-5.88, -0.27, 16.51], [-11.7, -4.58, 16.53], [-8.94, -2.54, 17.63], [-7.64, -1.57, 17.65], [-11.56, -4.47, 18.14], [-6.35, -7.27, 18.43], [-8.8, -3.94, 18.43], [-6.19, -0.5, 18.73], [-10.56, -3.73, 19.84], [-6.5, -2.24, 20.14], [-7.94, -0.29, 20.14], [-12.31, -5.03, 20.43], [-9.1, -2.66, 20.92], [-7.8, -1.69, 20.94], [-12.17, -4.92, 22.04], [-10.86, -3.96, 22.06], [-7.67, -1.6, 22.56], [-7.97, -4.38, 22.82], [-6.52, -6.34, 22.82], [-9.4, -2.88, 23.17], [-6.7, -0.88, 24.24], [-9.7, -4.62, 24.54], [-7.25, -7.93, 24.54], [-8.42, -2.15, 24.96], [-12.31, -5.03, 25.2], [-10.98, -4.05, 25.34], [-8.28, -2.05, 26.62], [-6.94, -1.06, 26.56], [-10.91, -4.0, 26.92], [-5.62, -6.64, 27.38], [-7.99, -3.44, 27.38], [-12.54, -5.2, 27.24], [-10.41, -3.62, 50.78], [-11.29, -5.62, 49.63], [-11.29, -5.62, 47.19], [-10.41, -3.61, 46.05], [-11.29, -5.62, 42.78], [-10.41, -3.62, 41.64], [-10.41, -3.62, 39.2], [-11.29, -5.62, 38.06], [-10.41, -3.62, 34.79], [-11.29, -5.62, 33.66], [-11.22, -5.6, 31.24], [-10.41, -3.62, 30.02], [-0.83, -0.6, 50.78], [-5.61, 2.66, 49.63], [-5.6, 2.66, 47.19], [-0.83, -0.6, 46.05], [-5.6, 2.66, 42.78], [-0.83, -0.6, 41.64], [-0.82, -0.6, 39.2], [-5.6, 2.66, 38.06], [-0.83, -0.61, 34.79], [-5.6, 2.66, 33.64], [-5.67, 2.62, 31.19], [-0.79, -0.6, 30.09], [-9.99, -7.38, 50.78], [-2.13, 1.15, 49.63], [-2.13, 1.16, 47.19], [-9.99, -7.38, 46.05], [-2.13, 1.16, 42.78], [-9.99, -7.38, 41.64], [-9.98, -7.38, 39.2], [-2.12, 1.15, 38.06], [-9.99, -7.38, 34.79], [-2.13, 1.15, 33.64], [-2.11, 1.18, 31.19], [-9.97, -7.36, 30.09], [-3.88, -2.86, 50.78], [-4.76, -4.87, 49.63], [-4.76, -4.87, 47.19], [-3.88, -2.86, 46.05], [-4.76, -4.87, 42.78], [-3.88, -2.86, 41.64], [-3.88, -2.86, 39.2], [-4.76, -4.87, 38.06], [-3.88, -2.87, 34.79], [-4.76, -4.88, 33.66], [-4.68, -4.86, 31.23], [-3.91, -2.87, 30.03], [-4.3, 0.9, 50.78], [-5.18, -1.11, 49.63], [-5.18, -1.1, 47.19], [-4.3, 0.9, 46.05], [-5.18, -1.1, 42.78], [-4.3, 0.9, 41.64], [-4.3, 0.9, 39.2], [-5.18, -1.1, 38.06], [-4.3, 0.9, 34.79], [-5.18, -1.11, 33.67], [-5.18, -1.17, 31.26], [-4.34, 0.86, 30.1], [-6.93, -5.12, 50.78], [-7.81, -7.13, 49.63], [-7.81, -7.13, 47.19], [-6.93, -5.12, 46.05], [-7.81, -7.13, 42.78], [-6.93, -5.12, 41.64], [-6.93, -5.12, 39.2], [-7.81, -7.13, 38.06], [-6.93, -5.13, 34.79], [-7.8, -7.14, 33.67], [-7.83, -7.22, 31.25], [-6.94, -5.15, 30.19], [-7.36, -1.36, 50.78], [-8.24, -3.37, 49.63], [-8.23, -3.36, 47.19], [-7.36, -1.36, 46.05], [-8.23, -3.36, 42.78], [-7.36, -1.36, 41.64], [-7.35, -1.36, 39.2], [-8.23, -3.36, 38.06], [-7.36, -1.36, 34.79], [-8.24, -3.36, 33.64], [-8.28, -3.32, 31.19], [-7.33, -1.34, 30.06]], "largest_force_eV_per_A": 0.055}, "run_times": ["structure search with the learned potential PET-MAD and D3 (264 atoms): 770 s on 16 vCPUs (AMD EPYC).", "r²SCAN+rVV10 potentials and edges of a bulk crystal in our DFT code, 2 runs (8 to 12 atoms): 7 s each on 16 vCPUs (AMD EPYC, Intel Xeon).", "HSE06 band edges of a bulk crystal in our DFT code, 2 runs (8 to 12 atoms): 7 to 29 s each on 16 vCPUs (AMD EPYC, Intel Xeon).", "r²SCAN+rVV10 relaxation of a slab in our DFT code, 3 runs (84 to 264 atoms): 39 to 1,473 s each on 16 vCPUs (AMD EPYC, Intel Xeon).", "r²SCAN+rVV10 single point of a slab in our DFT code, 3 runs (84 to 264 atoms): 46 to 444 s each on 16 vCPUs (AMD EPYC)."]}